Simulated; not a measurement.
{"material": "I4/mcm Zr₂Ni(110) on P2₁/c La₂Si₂O₇(001)", "family": "metals on semiconductors and insulators", "design": {"substrate": "La2Si2O7", "film": "Zr2Ni", "fit": 1}, "method": "One abrupt interface between two stoichiometric slabs in vacuum, at 0 K, with the film strained to the substrate. Indices are on the axes of each space group's standard setting. Each crystal was relaxed beforehand in r²SCAN+rVV10 in VASP. The learned potential PET-MAD ranked its faces and endings, and with D3 chose the arrangement, and but for magnetic metals and some other magnets set the film's thinning and inner displacements and each slab's far face, which DFT holds as they are. r²SCAN+rVV10 in our DFT code (PAW, 480 eV, dipole correction) relaxed up to 6 Å on each side of the interface, and the same atoms of each slab alone, for up to three pairs of endings. The values are those of the pair with the highest work of separation less the cost of its two cuts, which is the potential's less what the bare slabs gain in DFT. Band edges are those of the unstrained bulk crystals in HSE06, plus any spin–orbit shift from r²SCAN in VASP, lined up by the atoms' potentials in each slab's middle, and followed to the interface along any field there.", "check_against_measurements": {"summary": "The barriers were compared with published measurements on 249 pairs, whatever face was measured and with a pair's two barriers related by its measured gap, and were 0.45 eV off for electrons and 0.53 for holes (root mean square), with the largest misses on wide gaps. Their differences between two substrates under one metal beat predicting none, though for electrons only narrowly without the gaps of over 5 eV, but those between two metals on one substrate didn't: they were 0.44 eV off against 0.38, though 70% of those measured at 0.2 eV or more had the right sign. The works were compared with those of 62 pairs, mostly from liquid drops on ceramics or glass and then raised by 28% (the median by which the solid metals' calculated surface energies exceed their liquids' measured surface tensions), and were 0.76 J/m² too high on average, most of all on nitrides, SiC and diamond, and their differences were worse than predicting none (1.04 against 0.54 J/m²). The dipole is unchecked. Where two metals' barriers were calculated to differ by 0.65 eV or more, the measured difference was typically a third of that, so a ranking of metals is the calculation's, and may not hold in real contacts. The 25 electron barriers that were calculated at 0.6 eV or less, with 1.5 eV or more for holes, were 0.5 eV too low on average. About a fifth of the library was added after this comparison: most of its magnets, ordered alloys and semimetals, every crystal of over 24 atoms, and those with Pr, Nd or a noble gas. Eleven electron barriers with those metals, seven of them Cr's, were then 0.77 eV off, or 0.43 without Cr on BN, which was 2.2 eV too low. Three more were stopped unfinished.", "properties": {"electron barrier": {"bar": "missed, with an error in a change of substrate of 0.63 eV, against a bar of 0.40 and 1.31 for predicting no change", "least_change_taken_as_resolved": "0.65 eV"}, "hole barrier": {"bar": "missed, with an error in a change of substrate of 0.80 eV, against a bar of 0.40 and 1.71 for predicting no change", "least_change_taken_as_resolved": "0.8 eV"}}, "failed": {"a barrier's change between two metals on one substrate": "an error of 0.44 eV, against a bar of 0.40 and 0.38 for predicting no change", "work of separation": "an error in a change of 1.04 J/m², against a bar of 0.45 and 0.54 for predicting no change"}}, "known_limit": "Against measurements of liquid metals on crystals with a gap, this method's works of separation did worse than predicting no change. They are those of ideal, clean faces, and can be many times the measured ones, above all on diamond, SiC and nitrides.", "warnings": ["Only those faces of La₂Si₂O₇ that have small cells were tried, so it may have one of lower energy.", "Nothing tests how far the two crystals would react in time, or whether this interface could be grown. Other faces, endings or oxygen contents can give very different values."], "substrate": {"formula": "La2Si2O7", "space_group": "P2_1/c", "lattice_lengths_A": [5.424, 8.746, 14.177], "face": "(001)", "cells_in_the_ending": 1, "outer_planes_before_relaxing": "LaO₂, SiO at 0.9 Å, LaO₂ at 2.1 Å, O₂ at 2.4 Å", "on_the_relaxed_bare_face": "each element's outermost atom lies at a depth of 0.0 Å for O, 1.0 Å for La and 1.1 Å for Si", "hse06_gap_eV": 6.95, "r2scan_rvv10_gap_without_spin_orbit_coupling_eV": 5.57, "spin_orbit_coupling_included": true, "bare_ionisation_energy_eV": 7.42, "bare_electron_affinity_eV": 0.48}, "film": {"formula": "Zr2Ni", "space_group": "I4/mcm", "lattice_lengths_A": [6.451, 6.451, 5.235], "face": "(110)", "cells_in_the_ending": 1, "outer_planes_before_relaxing": "Zr₂, Zr at 1.5 Å, Ni₂ at 2.3 Å", "on_the_relaxed_bare_face": "each element's outermost atom lies at a depth of 0.0 Å for Zr and 2.1 Å for Ni", "note": "The lattice lengths are the unstrained crystal's, and the bare levels the strained film's.", "bare_work_function_eV": 3.48}, "fit": "2 cells of Zr₂Ni(110) on 1 of La₂Si₂O₇(001), with [1-1-1] along [100], in 47.4 Å² and 102 atoms; the film is strained by +3.1% and −3.7% in the plane and +0.4% along its normal", "values": {"electron_barrier_eV": 2.58, "hole_barrier_eV": 4.37, "work_of_separation_J_per_m2": 1.96, "shortest_distance_across_A": 2.26, "interface_dipole_eV": 0.43}, "standard_errors": {"work_of_separation_J_per_m2": 0.06, "electron_barrier_eV": 0.4, "hole_barrier_eV": 0.4, "interface_dipole_eV": 0.47, "shortest_distance_across_A": 0.06}, "definitions": {"electron_barrier_eV": "The substrate's conduction edge less the Fermi level.", "hole_barrier_eV": "The Fermi level less the substrate's valence edge.", "work_of_separation_J_per_m2": "The energy to part the interface into two relaxed slabs, with the film still strained.", "shortest_distance_across_A": "The shortest distance between an atom of the substrate and one of the film.", "interface_dipole_eV": "How far joining raises the film's levels against the substrate's, from where a common vacuum level puts them.", "standard_errors": "Rough allowances for tied endings, a field in a slab, charge in r²SCAN's bands or a semimetal's gap on the k-mesh. They aren't statistical, and leave out the method's own error."}, "search": ["the learned potential PET-MAD, with D3's dispersion, relaxed 64 placings of 4 pairs of endings, and has a work of separation of 1.92 J/m² for this one", "La₂Si₂O₇ ends, before relaxing and in one cell of its face, in LaO₂, SiO at 0.9 Å, LaO₂ at 2.1 Å, O₂ at 2.4 Å", "Zr₂Ni ends, before relaxing and in one cell of its face, in Zr₂, Zr at 1.5 Å, Ni₂ at 2.3 Å"], "other_endings": ["in the same DFT with Zr₂Ni ending in Zr, Ni₂ at 0.8 Å, Zr at 1.6 Å, which ranks 0.10 J/m² behind: electron barrier 1.77 eV, hole barrier 5.18 eV, dipole +1.37 eV and work of separation 1.85 J/m², with a bare work function of 3.62 eV for Zr₂Ni and Zr–O nearest across (its joined cell's furthest atom, of La, moved 1.01 Å; less sure, for a field in a slab)", "in the same DFT with La₂Si₂O₇ ending in LaO, O at 0.4 Å, SiO at 1.2 Å, LaO₂ at 2.4 Å and Zr₂Ni ending in Zr, Ni₂ at 0.8 Å, Zr at 1.6 Å, which ranks 0.54 J/m² behind: electron barrier 2.18 eV, hole barrier 4.76 eV, dipole −1.28 eV and work of separation 1.52 J/m², with a bare ionisation energy of 9.67 eV for La₂Si₂O₇, a bare work function of 3.62 eV for Zr₂Ni and Zr–O nearest across (its joined cell's furthest atom, of La, moved 1.89 Å; less sure, for a field in a slab, a rearranged joined cell and a rearranged bare slab)", "another pair of endings ties with the first, in this ranking or in the potential's alone, so its values could have come first"], "bonding": "shortest distance across 2.26 Å (Zr–O, the film's atom first); contacts within 1.17 times their covalent radii and 0.7 Å of both atoms' shortest: Zr–O 8.4 per nm² at 2.26–2.30 Å, Zr–Si 2.1 per nm² at 2.97 Å, Zr–La 10.5 per nm² at 3.59–4.11 Å", "structure": {"cell_A": [[5.424, 0.0, 0.0], [0.0, 8.746, 0.0], [0.0, 0.0, 48.0]], "symbols": "O O La Si O O La O O O Si Si O O O La O O Si La O O O O La Si O O La O O O Si Si O O O La O O Si La O O O O La Si O O La O O O Si Si O O O La O O Si La O O Zr Ni Ni Zr Zr Zr Zr Ni Ni Zr Zr Zr Zr Ni Ni Zr Zr Zr Zr Ni Ni Zr Zr Zr Zr Ni Ni Zr Zr Zr Zr Ni Ni Zr Zr Zr", "substrate_atoms": 66, "positions_from_the_learned_potential_A": [[0.54, 3.92, 7.89], [3.5, 3.25, 7.27], [1.68, 2.15, 7.81], [4.41, 4.22, 8.21], [4.05, 5.78, 8.25], [1.25, 6.98, 9.42], [4.32, 7.54, 9.5], [0.1, 1.23, 9.48], [4.15, 3.62, 9.76], [2.94, 1.24, 9.71], [4.28, 2.06, 10.18], [1.47, 6.64, 10.96], [2.85, 7.35, 11.46], [1.41, 5.08, 11.43], [0.22, 7.45, 11.69], [1.46, 0.93, 11.73], [4.53, 1.91, 11.77], [1.96, 2.87, 12.86], [1.58, 4.43, 12.92], [4.2, 7.08, 13.61], [2.81, 5.11, 13.74], [0.22, 4.67, 13.8], [2.73, 0.29, 13.9], [0.14, 0.74, 13.97], [4.17, 2.7, 14.09], [1.37, 0.06, 14.78], [0.98, 7.25, 14.84], [3.78, 6.43, 15.91], [1.49, 5.32, 15.96], [2.77, 3.1, 16.1], [1.54, 0.69, 16.27], [0.18, 3.02, 16.36], [1.55, 2.23, 16.78], [4.07, 6.52, 17.49], [0.01, 5.73, 17.92], [4.07, 8.06, 18.0], [2.84, 5.65, 18.17], [4.12, 3.43, 18.31], [1.83, 2.32, 18.36], [4.63, 1.5, 19.43], [4.24, 8.68, 19.49], [1.44, 6.04, 20.18], [0.05, 8.01, 20.31], [2.88, 8.45, 20.37], [5.39, 4.08, 20.47], [2.8, 3.64, 20.53], [1.41, 1.67, 20.66], [4.04, 4.29, 21.37], [3.67, 5.85, 21.46], [1.11, 6.75, 22.48], [4.14, 7.85, 22.47], [5.4, 1.29, 22.66], [4.2, 3.65, 22.87], [2.77, 1.38, 22.85], [4.15, 2.1, 23.38], [1.33, 6.77, 24.05], [2.64, 7.63, 24.5], [1.39, 5.29, 24.69], [0.08, 7.65, 24.65], [1.33, 1.16, 24.9], [4.33, 1.79, 24.95], [1.53, 3.05, 26.03], [1.39, 4.6, 26.16], [4.04, 7.21, 26.44], [2.62, 5.27, 27.05], [0.07, 5.2, 26.98], [5.41, 5.2, 40.73], [2.69, 5.2, 40.09], [1.34, 7.38, 40.07], [1.33, 3.0, 39.24], [1.31, 5.89, 37.82], [4.08, 4.5, 37.82], [1.34, 3.01, 36.29], [1.34, 7.38, 35.49], [2.7, 5.19, 35.49], [5.41, 5.19, 34.7], [2.68, 3.71, 33.18], [0.01, 2.31, 33.19], [5.39, 5.19, 31.65], [2.7, 5.19, 30.84], [1.33, 7.4, 30.94], [1.34, 3.0, 30.05], [1.3, 6.0, 28.74], [4.09, 4.52, 28.58], [2.7, 0.82, 40.73], [5.41, 0.82, 40.09], [4.05, 3.01, 40.07], [4.05, 7.38, 39.24], [4.03, 1.52, 37.82], [1.36, 0.12, 37.82], [4.05, 7.38, 36.29], [4.05, 3.01, 35.49], [5.41, 0.82, 35.49], [2.7, 0.82, 34.7], [5.38, 8.09, 33.21], [2.72, 6.67, 33.2], [2.71, 0.84, 31.69], [5.4, 0.85, 30.89], [4.05, 3.02, 30.82], [4.03, 7.41, 30.02], [3.95, 1.5, 28.66], [1.35, 0.15, 28.79]], "relaxed_positions_A": [[0.54, 3.92, 7.89], [3.5, 3.25, 7.27], [1.68, 2.15, 7.81], [4.41, 4.22, 8.21], [4.05, 5.78, 8.25], [1.25, 6.98, 9.42], [4.32, 7.54, 9.5], [0.1, 1.23, 9.48], [4.15, 3.62, 9.76], [2.94, 1.24, 9.71], [4.28, 2.06, 10.18], [1.47, 6.64, 10.96], [2.85, 7.35, 11.46], [1.41, 5.08, 11.43], [0.22, 7.45, 11.69], [1.46, 0.93, 11.73], [4.53, 1.91, 11.77], [1.96, 2.87, 12.86], [1.58, 4.43, 12.92], [4.2, 7.08, 13.61], [2.81, 5.11, 13.74], [0.22, 4.67, 13.8], [2.73, 0.29, 13.9], [0.14, 0.74, 13.97], [4.17, 2.7, 14.09], [1.37, 0.06, 14.78], [0.98, 7.25, 14.84], [3.78, 6.43, 15.91], [1.49, 5.32, 15.96], [2.77, 3.1, 16.1], [1.54, 0.69, 16.27], [0.18, 3.02, 16.36], [1.55, 2.23, 16.78], [4.07, 6.52, 17.49], [0.01, 5.73, 17.92], [4.07, 8.06, 18.0], [2.84, 5.65, 18.17], [4.12, 3.43, 18.31], [1.83, 2.32, 18.36], [4.63, 1.5, 19.43], [4.24, 8.68, 19.49], [1.44, 6.04, 20.18], [0.05, 8.01, 20.31], [2.88, 8.45, 20.37], [5.39, 4.08, 20.47], [2.8, 3.64, 20.53], [1.41, 1.67, 20.66], [4.04, 4.29, 21.37], [3.67, 5.86, 21.44], [1.06, 6.7, 22.48], [4.16, 7.84, 22.49], [5.39, 1.3, 22.63], [4.19, 3.66, 22.88], [2.76, 1.39, 22.83], [4.14, 2.1, 23.35], [1.31, 6.72, 24.06], [2.66, 7.56, 24.47], [1.35, 5.24, 24.71], [0.08, 7.63, 24.66], [1.32, 1.17, 24.87], [4.33, 1.78, 24.91], [1.49, 3.0, 26.08], [1.36, 4.56, 26.19], [4.03, 7.17, 26.47], [2.6, 5.25, 27.07], [0.06, 5.18, 27.02], [5.39, 5.2, 40.77], [2.67, 5.2, 40.12], [1.32, 7.38, 40.1], [1.31, 3.01, 39.27], [1.29, 5.89, 37.85], [4.05, 4.5, 37.86], [1.32, 3.01, 36.32], [1.32, 7.38, 35.53], [2.68, 5.19, 35.53], [5.39, 5.19, 34.74], [2.64, 3.71, 33.22], [-0.01, 2.31, 33.23], [5.35, 5.2, 31.71], [2.68, 5.2, 30.9], [1.32, 7.41, 30.98], [1.34, 3.03, 30.19], [1.29, 6.04, 28.77], [4.07, 4.56, 28.67], [2.68, 0.82, 40.77], [5.39, 0.82, 40.12], [4.03, 3.01, 40.1], [4.03, 7.38, 39.27], [4.01, 1.52, 37.85], [1.34, 0.12, 37.86], [4.03, 7.38, 36.32], [4.03, 3.01, 35.53], [5.39, 0.82, 35.53], [2.68, 0.82, 34.74], [5.36, 8.08, 33.23], [2.71, 6.67, 33.21], [2.71, 0.85, 31.75], [5.4, 0.85, 30.97], [4.05, 3.04, 30.9], [4.04, 7.43, 30.05], [4.03, 1.52, 28.77], [1.42, 0.22, 28.86]], "largest_force_eV_per_A": 0.04}, "run_times": ["structure search with the learned potential PET-MAD and D3 (102 atoms): 479 s on 16 vCPUs (AMD EPYC).", "r²SCAN+rVV10 potentials and edges of a bulk crystal in our DFT code (44 atoms): 11 s on 16 vCPUs (AMD EPYC).", "HSE06 band edges of a bulk crystal in our DFT code (44 atoms): 19 s on 60 vCPUs (AMD EPYC).", "r²SCAN+rVV10 relaxation of a slab in our DFT code, 7 runs (36 to 102 atoms): 28 to 344 s each on 16 vCPUs (AMD EPYC).", "r²SCAN+rVV10 single point of a slab in our DFT code, 7 runs (36 to 102 atoms): 28 to 221 s each on 16 vCPUs (AMD EPYC)."]}